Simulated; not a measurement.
{"material": "R-3m Sr₃V₂O₈(0001) on R-3 CaPdF₆(01-12)", "family": "junctions of semiconductors and insulators", "design": {"substrate": "CaPdF6", "film": "Sr3V2O8", "fit": 1}, "method": "One abrupt interface between two stoichiometric slabs in vacuum, at 0 K, with the film strained to the substrate. Indices are on the axes of each space group's standard setting. Each crystal was relaxed beforehand in r²SCAN+rVV10 in VASP. The learned potential PET-MAD ranked its faces and endings, and with D3 chose the arrangement, and but for magnetic metals and some other magnets set the film's thinning and inner displacements and each slab's far face, which DFT holds as they are. r²SCAN+rVV10 in our DFT code (PAW, 480 eV, dipole correction) relaxed up to 6 Å on each side of the interface, and the same atoms of each slab alone, for up to three pairs of endings. The values are those of the pair with the highest work of separation less the cost of its two cuts, which is the potential's less what the bare slabs gain in DFT. Band edges are those of the unstrained bulk crystals in HSE06, plus any spin–orbit shift from r²SCAN in VASP, lined up by the atoms' potentials in each slab's middle, and followed to the interface along any field there.", "check_against_measurements": {"summary": "The valence offsets were compared with published measurements on 103 pairs, whatever face was measured, and the conduction offsets on 40, many of them derived from measured gaps. They were 0.91 and 0.93 eV off (root mean square). Half of the valence offsets were within 0.38 eV, but 19 missed by over 1 eV, and the worst by 3.9 eV. Sorted afterwards, those with a face that is said to be made neutral by a partly filled plane, or with a warning of a field, did no better than predicting no change, and those with a gap of over 6 eV were about 1.2 eV off. The work and the dipole are unchecked. About a fifth of the library was added after this comparison: most of its magnets, ordered alloys and semimetals, every crystal of over 24 atoms, and those with Pr, Nd or a noble gas.", "properties": {"valence offset": {"bar": "missed, with a mean error in a change of 0.92 eV, against a bar of 0.35 and 1.76 for predicting no change", "least_change_taken_as_resolved": "0.95 eV"}, "conduction offset": {"bar": "missed, with a mean error in a change of 0.70 eV, against a bar of 0.35 and 1.42 for predicting no change", "least_change_taken_as_resolved": "0.95 eV"}}}, "known_limit": "Our DFT code often warns that a k-mesh, which is shifted off Γ, lacks the crystal's symmetry. For 107 bulk crystals with that warning, the HSE06 gaps were within 0.1 eV of VASP's. Its effect on the slabs is untested.", "warnings": ["Nothing tests how far the two crystals would react in time, or whether this interface could be grown. Other faces, endings or oxygen contents can give very different values."], "caution": "Some of these results are doubtful; see the notes after them.", "substrate": {"formula": "CaPdF6", "space_group": "R-3", "lattice_lengths_A": [5.058, 5.058, 14.7], "face": "(01-12)", "cells_in_the_ending": 1, "outer_planes_before_relaxing": "F, F₂ at 1.0 Å, CaPd at 1.7 Å, F₂ at 2.3 Å", "on_the_relaxed_bare_face": "each element's outermost atom lies at a depth of 0.0 Å for F, 1.3 Å for Pd and 1.4 Å for Ca", "hse06_gap_eV": 4.43, "r2scan_rvv10_gap_without_spin_orbit_coupling_eV": 2.65, "spin_orbit_coupling_included": true, "bare_ionisation_energy_eV": 10.05, "bare_electron_affinity_eV": 5.61}, "film": {"formula": "Sr3V2O8", "space_group": "R-3m", "lattice_lengths_A": [5.579, 5.579, 20.135], "face": "(0001)", "cells_in_the_ending": 1, "outer_planes_before_relaxing": "Sr, O₃ at 0.6 Å, V at 1.2 Å, SrO at 2.5 Å", "on_the_relaxed_bare_face": "each element's outermost atom lies at a depth of 0.0 Å for Sr, 0.2 Å for O and 1.0 Å for V", "note": "The lattice lengths are the unstrained crystal's, and the bare levels the strained film's.", "hse06_gap_eV": 5.23, "r2scan_rvv10_gap_without_spin_orbit_coupling_eV": 4.06, "spin_orbit_coupling_included": true, "bare_ionisation_energy_eV": 5.52, "bare_electron_affinity_eV": 0.28}, "fit": "2 cells of Sr₃V₂O₈(0001) on 2 of CaPdF₆(01-12), with [1-210] along [01-1-1], in 57.7 Å² and 158 atoms; the film is strained by +4.7% and +2.2% in the plane and −1.8% along its normal", "values": {"valence_offset_eV": 2.25, "conduction_offset_eV": 3.04, "work_of_separation_J_per_m2": 0.73, "shortest_distance_across_A": 2.32, "interface_dipole_eV": -2.28, "alignment": "staggered (type II), with the lower conduction edge in CaPdF₆ and the higher valence edge in Sr₃V₂O₈"}, "standard_errors": {}, "definitions": {"valence_offset_eV": "The film's valence edge less the substrate's.", "conduction_offset_eV": "The film's conduction edge less the substrate's.", "work_of_separation_J_per_m2": "The energy to part the interface into two relaxed slabs, with the film still strained.", "shortest_distance_across_A": "The shortest distance between an atom of the substrate and one of the film.", "interface_dipole_eV": "How far joining raises the film's levels against the substrate's, from where a common vacuum level puts them."}, "search": ["the learned potential PET-MAD, with D3's dispersion, relaxed 32 placings, and has a work of separation of 0.92 J/m² for this one", "CaPdF₆ ends, before relaxing and in one cell of its face, in F, F₂ at 1.0 Å, CaPd at 1.7 Å, F₂ at 2.3 Å", "Sr₃V₂O₈ ends, before relaxing and in one cell of its face, in Sr, O₃ at 0.6 Å, V at 1.2 Å, SrO at 2.5 Å"], "other_endings": [], "bonding": "shortest distance across 2.32 Å (O–Ca, the film's atom first); contacts within 1.17 times their covalent radii and 0.7 Å of both atoms' shortest: O–Ca 1.7 per nm² at 2.32 Å, Sr–F 10.4 per nm² at 2.52–2.81 Å", "structure": {"cell_A": [[0.0, 5.704, 0.0], [-10.116, 0.0, 0.0], [0.0, 0.0, 51.2]], "symbols": "F F F Ca Pd F F F F F F Ca Pd F F F F F F Ca Pd F F F F F F Ca Pd F F F F F F Ca Pd F F F F F F Ca Pd F F F F F F Ca Pd F F F F F F Ca Pd F F F F F F Ca Pd F F F F F F Ca Pd F F F Sr O O O V O Sr O V O O O Sr Sr O O O V O Sr O V O O O Sr Sr O O O V O Sr O V O O O Sr Sr O O O V O Sr O V O O O Sr Sr O O O V O Sr O V O O O Sr Sr O O O V O Sr O V O O O Sr", "substrate_atoms": 80, "positions_from_the_learned_potential_A": [[-1.62, 5.68, 6.8], [-4.02, 0.58, 7.82], [-3.2, 3.66, 7.79], [-4.96, 2.44, 8.56], [-2.48, 5.33, 8.43], [-1.78, 1.29, 9.07], [-0.94, 4.36, 9.04], [-3.33, 4.96, 10.15], [-4.17, 2.14, 10.59], [-1.53, 2.76, 11.58], [-0.69, 0.16, 11.63], [-2.53, 4.68, 12.26], [-5.06, 1.83, 12.26], [-4.37, 3.51, 12.87], [-3.51, 0.91, 12.92], [-0.86, 1.52, 13.94], [-1.67, 4.38, 14.33], [-4.07, 4.99, 15.36], [-3.22, 2.39, 15.41], [-5.06, 1.22, 16.02], [-2.53, 4.07, 16.02], [-1.84, 0.04, 16.63], [-0.99, 3.15, 16.68], [-3.38, 3.76, 17.7], [-4.2, 0.92, 18.1], [-1.54, 1.53, 19.12], [-0.69, 4.64, 19.17], [-2.54, 3.46, 19.71], [-5.04, 0.61, 19.79], [-4.36, 2.3, 20.37], [-3.46, 5.41, 20.38], [-0.86, 0.25, 21.47], [-1.63, 2.93, 21.76], [-4.03, 3.93, 22.54], [-3.53, 1.2, 22.83], [-5.14, 5.52, 23.72], [-2.7, 2.83, 23.33], [-1.83, 4.42, 24.08], [-1.37, 1.77, 24.26], [-3.78, 2.86, 24.91], [-6.68, 5.68, 6.8], [-9.08, 0.58, 7.82], [-8.26, 3.66, 7.79], [-10.02, 2.44, 8.56], [-7.54, 5.33, 8.43], [-6.84, 1.29, 9.07], [-6.0, 4.36, 9.04], [-8.38, 4.96, 10.15], [-9.23, 2.14, 10.59], [-6.59, 2.76, 11.58], [-5.75, 0.16, 11.63], [-7.59, 4.68, 12.26], [0.0, 1.83, 12.26], [-9.43, 3.51, 12.87], [-8.57, 0.91, 12.92], [-5.91, 1.52, 13.94], [-6.73, 4.38, 14.33], [-9.13, 4.99, 15.36], [-8.28, 2.39, 15.41], [0.0, 1.22, 16.02], [-7.59, 4.07, 16.02], [-6.9, 0.04, 16.63], [-6.04, 3.15, 16.68], [-8.44, 3.76, 17.7], [-9.26, 0.92, 18.1], [-6.6, 1.53, 19.12], [-5.75, 4.64, 19.17], [-7.56, 3.46, 19.73], [-10.11, 0.61, 19.77], [-9.41, 2.29, 20.36], [-8.58, 5.36, 20.42], [-5.83, 0.3, 21.53], [-6.77, 3.4, 22.0], [-9.3, 3.77, 22.86], [-8.34, 1.17, 22.59], [-0.05, 0.08, 23.47], [-7.8, 2.77, 23.48], [-7.22, 4.46, 24.35], [-6.35, 1.71, 24.22], [-8.91, 1.97, 24.86], [-5.36, 3.19, 44.4], [-3.28, 4.44, 43.73], [-2.59, 1.42, 44.22], [-0.22, 3.57, 43.94], [-3.68, 0.38, 43.42], [-0.53, 0.71, 42.16], [-2.02, 2.97, 42.06], [-3.57, 0.8, 41.77], [-0.39, 0.45, 40.5], [-1.26, 1.77, 39.85], [-1.08, 4.64, 40.06], [-3.79, 3.38, 40.03], [-3.8, 0.48, 39.37], [-2.09, 3.3, 38.06], [-4.64, 1.91, 37.42], [-4.68, 4.72, 37.43], [-2.06, 0.49, 37.42], [-0.42, 0.46, 36.86], [-2.12, 3.33, 35.67], [-3.79, 0.46, 35.42], [-0.39, 0.45, 35.17], [-2.09, 3.32, 33.98], [-2.93, 4.72, 33.42], [-2.89, 1.91, 33.41], [-5.51, 0.44, 33.43], [-0.42, 0.48, 32.78], [-3.78, 0.45, 31.47], [-1.5, 1.72, 30.79], [-1.21, 4.56, 31.11], [-3.77, 3.37, 30.86], [-2.11, 3.29, 30.39], [-4.13, 0.03, 28.98], [-5.56, 3.68, 28.88], [-1.87, 3.6, 28.77], [-3.9, 0.65, 27.39], [-4.1, 2.33, 27.46], [-5.0, 5.66, 26.2], [-2.27, 0.42, 26.96], [-1.83, 3.05, 26.48], [-0.3, 0.34, 44.4], [-8.34, 1.59, 43.73], [-7.65, 4.27, 44.22], [-5.28, 0.72, 43.94], [-8.74, 3.23, 43.42], [-5.59, 3.56, 42.16], [-7.08, 0.11, 42.06], [-8.63, 3.65, 41.77], [-5.45, 3.3, 40.5], [-6.32, 4.62, 39.85], [-6.14, 1.79, 40.06], [-8.85, 0.53, 40.03], [-8.85, 3.33, 39.37], [-7.15, 0.45, 38.06], [-9.7, 4.76, 37.42], [-9.74, 1.87, 37.43], [-7.12, 3.35, 37.42], [-5.48, 3.31, 36.86], [-7.18, 0.48, 35.67], [-8.85, 3.31, 35.42], [-5.45, 3.3, 35.17], [-7.15, 0.47, 33.98], [-7.99, 1.87, 33.42], [-7.95, 4.76, 33.41], [-0.45, 3.29, 33.43], [-5.48, 3.33, 32.78], [-8.84, 3.3, 31.47], [-6.4, 4.88, 31.04], [-6.4, 2.0, 30.81], [-8.85, 0.67, 30.86], [-7.2, 0.54, 30.35], [-8.94, 3.85, 29.19], [-0.5, 0.13, 28.86], [-7.09, 0.32, 28.7], [-8.86, 3.34, 27.57], [-9.58, 4.6, 26.64], [-9.74, 1.89, 27.37], [-7.24, 3.07, 27.13], [-7.47, 0.59, 26.39]], "relaxed_positions_A": [[-1.62, 5.68, 6.8], [-4.02, 0.58, 7.82], [-3.2, 3.66, 7.79], [-4.96, 2.44, 8.56], [-2.48, 5.33, 8.43], [-1.78, 1.29, 9.07], [-0.94, 4.36, 9.04], [-3.33, 4.96, 10.15], [-4.17, 2.14, 10.59], [-1.53, 2.76, 11.58], [-0.69, 0.16, 11.63], [-2.53, 4.68, 12.26], [-5.06, 1.83, 12.26], [-4.37, 3.51, 12.87], [-3.51, 0.91, 12.92], [-0.86, 1.52, 13.94], [-1.67, 4.38, 14.33], [-4.07, 4.99, 15.36], [-3.22, 2.39, 15.41], [-5.06, 1.22, 16.02], [-2.53, 4.07, 16.02], [-1.84, 0.04, 16.63], [-0.99, 3.15, 16.68], [-3.38, 3.76, 17.7], [-4.2, 0.92, 18.1], [-1.54, 1.53, 19.12], [-0.69, 4.64, 19.17], [-2.54, 3.47, 19.74], [-5.05, 0.61, 19.79], [-4.38, 2.3, 20.35], [-3.47, 5.43, 20.36], [-0.8, 0.25, 21.5], [-1.65, 2.92, 21.72], [-4.05, 3.93, 22.51], [-3.57, 1.21, 22.78], [-5.1, 5.51, 23.79], [-2.73, 2.83, 23.31], [-1.87, 4.42, 24.04], [-1.39, 1.76, 24.2], [-3.8, 2.84, 24.88], [-6.68, 5.68, 6.8], [-9.08, 0.58, 7.82], [-8.26, 3.66, 7.79], [-10.02, 2.44, 8.56], [-7.54, 5.33, 8.43], [-6.84, 1.29, 9.07], [-6.0, 4.36, 9.04], [-8.38, 4.96, 10.15], [-9.23, 2.14, 10.59], [-6.59, 2.76, 11.58], [-5.75, 0.16, 11.63], [-7.59, 4.68, 12.26], [0.0, 1.83, 12.26], [-9.43, 3.51, 12.87], [-8.57, 0.91, 12.92], [-5.91, 1.52, 13.94], [-6.73, 4.38, 14.33], [-9.13, 4.99, 15.36], [-8.28, 2.39, 15.41], [0.0, 1.22, 16.02], [-7.59, 4.07, 16.02], [-6.9, 0.04, 16.63], [-6.04, 3.15, 16.68], [-8.44, 3.76, 17.7], [-9.26, 0.92, 18.1], [-6.6, 1.53, 19.12], [-5.75, 4.64, 19.17], [-7.56, 3.46, 19.77], [-10.11, 0.6, 19.78], [-9.41, 2.29, 20.35], [-8.56, 5.38, 20.39], [-5.84, 0.3, 21.51], [-6.78, 3.33, 21.94], [-9.3, 3.79, 22.82], [-8.41, 1.15, 22.61], [-0.03, 0.04, 23.64], [-7.82, 2.76, 23.45], [-7.2, 4.44, 24.28], [-6.39, 1.68, 24.2], [-8.92, 2.03, 24.86], [-5.38, 3.24, 44.37], [-3.3, 4.49, 43.71], [-2.61, 1.47, 44.19], [-0.24, 3.62, 43.91], [-3.7, 0.43, 43.39], [-0.55, 0.76, 42.13], [-2.04, 3.01, 42.03], [-3.59, 0.84, 41.74], [-0.41, 0.49, 40.47], [-1.28, 1.81, 39.82], [-1.1, 4.69, 40.03], [-3.81, 3.43, 40.0], [-3.81, 0.52, 39.34], [-2.11, 3.34, 38.03], [-4.66, 1.95, 37.39], [-4.7, 4.76, 37.4], [-2.08, 0.54, 37.39], [-0.44, 0.5, 36.83], [-2.14, 3.37, 35.64], [-3.81, 0.51, 35.39], [-0.41, 0.5, 35.14], [-2.11, 3.37, 33.95], [-2.95, 4.77, 33.39], [-2.91, 1.95, 33.39], [-5.53, 0.49, 33.4], [-0.44, 0.52, 32.76], [-3.8, 0.49, 31.44], [-1.53, 1.75, 30.7], [-1.2, 4.58, 31.03], [-3.78, 3.41, 30.78], [-2.12, 3.32, 30.32], [-4.12, 0.05, 28.88], [-5.6, 3.69, 28.87], [-1.88, 3.65, 28.69], [-3.91, 0.68, 27.31], [-4.13, 2.36, 27.39], [-5.0, 5.7, 26.1], [-2.27, 0.48, 26.86], [-1.84, 3.04, 26.45], [-0.32, 0.39, 44.37], [-8.36, 1.64, 43.71], [-7.66, 4.32, 44.19], [-5.3, 0.77, 43.91], [-8.76, 3.28, 43.39], [-5.61, 3.61, 42.13], [-7.1, 0.16, 42.03], [-8.65, 3.69, 41.74], [-5.47, 3.34, 40.47], [-6.34, 4.67, 39.82], [-6.16, 1.84, 40.03], [-8.87, 0.58, 40.0], [-8.87, 3.37, 39.34], [-7.17, 0.49, 38.03], [-9.72, 4.81, 37.39], [-9.75, 1.91, 37.4], [-7.14, 3.39, 37.39], [-5.5, 3.36, 36.83], [-7.2, 0.52, 35.64], [-8.86, 3.36, 35.39], [-5.47, 3.35, 35.14], [-7.17, 0.51, 33.95], [-8.01, 1.91, 33.39], [-7.97, 4.81, 33.39], [-0.47, 3.34, 33.4], [-5.5, 3.37, 32.76], [-8.86, 3.34, 31.44], [-6.44, 4.91, 30.97], [-6.41, 2.03, 30.76], [-8.87, 0.72, 30.77], [-7.22, 0.58, 30.3], [-8.94, 3.88, 29.08], [-0.52, 0.16, 28.84], [-7.08, 0.36, 28.64], [-8.86, 3.38, 27.46], [-9.59, 4.63, 26.48], [-9.73, 1.91, 27.28], [-7.25, 3.12, 27.02], [-7.46, 0.6, 26.37]], "largest_force_eV_per_A": 0.058}, "notes_on_the_results": {"warnings": ["Alone, the slab of CaPdF₆ carries a field, by which its bare levels were moved 0.13 eV.", "Alone, the slab of CaPdF₆ has rearranged, moving an atom of F by 1.4 Å. Its bare levels are that slab's, and the work is measured against it."]}, "run_times": ["structure search with the learned potential PET-MAD and D3 (158 atoms): 365 s on 16 vCPUs (AMD EPYC).", "r²SCAN+rVV10 potentials and edges of a bulk crystal in our DFT code, 2 runs (8 to 13 atoms): 11 s each on 16 vCPUs (AMD EPYC, Intel Xeon).", "HSE06 band edges of a bulk crystal in our DFT code, 2 runs (8 to 13 atoms): 22 to 24 s each on 16 vCPUs (AMD EPYC).", "r²SCAN+rVV10 relaxation of a slab in our DFT code, 3 runs (78 to 158 atoms): 69 to 1,181 s each on 16 vCPUs (AMD EPYC).", "r²SCAN+rVV10 single point of a slab in our DFT code, 3 runs (78 to 158 atoms): 35 to 205 s each on 16 vCPUs (AMD EPYC, Intel Xeon)."]}